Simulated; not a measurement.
{"formula": "Sr13Al14", "space_group": "C2/m", "property": "orbital make-up of the electronic states", "method": {"name": "r²SCAN, with Löwdin's projections of the states", "program": "our DFT code", "known_error": "In our tests on 61 crystals, our DFT code and VASP agreed within 0.05 eV on a centre and 1 point on a share nine times in ten, but another choice of orbitals often changes a share by 10 to 60% of itself, and typically moves a centre by 0.1 eV, or by 0.3 for an early metal's d and 0.7 for a metal's p."}, "notes": ["Our DFT code projects the states on free atoms' orbitals, made orthogonal by Löwdin's method, and our own script averages over energy, so counts and shares are approximate.", "A shell's centre is the mean energy of the middle 80% of its filled states, over all its element's atoms, and its marks are the means around their 10% and 90% points. Its count includes its share of the bonds, so a formally empty shell has one too.", "Energies are from the Fermi level, and states are counted down to −17 eV. A shell may have gaps between its marks, so its centre is a mean and needn't be a level. Weight in a distant band can pull a mark far out, and the centre too.", "Densities of states are of both spins, and are converged to about 5%, except beside narrow peaks and in dips. Those at the Fermi level are averaged over about 0.1 eV, so beside a steep edge they take in its tail.", "The rest of the states lies in shells that aren't named, such as most elements' outer s, or in no orbital, as between the atoms. Most metals' empty p shells aren't projected on, so their neighbours' counts and shares take in part of that weight.", "The empty d shell of Sr is projected on for the shares, and not for the counts.", "The d shell of Sr is wide enough to take in part of the neighbours' states, so its weight at the Fermi level can be too high."], "caution": "The crystal's structure or ground state is in some doubt; see the notes after the results.", "structure": {"cell": {"a": 16.344, "b": 10.233, "c": 10.195, "beta": 108.83}, "sites": [["Sr", "2a", 0, 0, 0], ["Sr", "4i", 0.1975, 0, 0.5843], ["Sr", "4i", 0.4972, 0, 0.3015], ["Sr", "8j", 0.1404, 0.2189, 0.2759], ["Sr", "8j", 0.1473, 0.2021, 0.868], ["Al", "4g", 0, 0.3642, 0], ["Al", "4h", 0, 0.2224, 0.5], ["Al", "4i", 0.0026, 0, 0.6498], ["Al", "4i", 0.267, 0, 0.1651], ["Al", "4i", 0.3443, 0, 0.9411], ["Al", "8j", 0.1546, 0.3684, 0.5844]], "relaxed_in": "r²SCAN", "starting_structure": "a guess, made by putting other elements into another crystal's structure, and relaxing or resizing it with learned potentials"}, "values": {"filled_shells": {"Al 3p": {"electrons_per_atom": 2.8, "centre_eV": -1.77, "lower_mark_eV": -4.9, "upper_mark_eV": -0.4}}, "states_at_the_fermi_level_per_eV_per_atom": 0.4, "mean_states_per_eV_per_atom_in_ranges_from_the_fermi_level": {"−1.5 to 0 eV": 0.65, "−0.3 to 0 eV": 0.54, "0 to 0.3 eV": 0.4, "0 to 1.5 eV": 0.61}, "shares_at_the_fermi_level_percent": {"Al 3p": 47, "Sr 4d": 44, "the rest": 9}, "states_at_the_fermi_level_per_eV_per_atom_of_its_element": {"Sr 4d": 0.36, "Al 3p": 0.36}}, "ground_state": {"method": "r²SCAN", "program": "our DFT code", "energy_above_hull_meV_per_atom": 27, "magnetic_order": "ferromagnetic", "kind_of_order_is_decided_in_this_method": false}, "notes_on_the_results": {"notes": ["Within 1.5 eV of the Fermi level the density of states, per eV and atom and averaged over about 0.1 eV, is highest (1.01) at +1.40 eV. Within 1.5 eV of the Fermi level it is lowest (0.33) at +0.40 eV.", "The remaining notes are on the crystal's structure and ground state.", "The magnetic order is undecided, since a rougher run with opposed spins, which are slight within the atomic spheres, ended near or below parallel spins and wasn't followed up. DFT often gives a metal weak moments that the real one lacks, so this one's may not be real."]}, "run_times": {"this_property": ["Our DFT code, r²SCAN single point with density of states, 2 runs (27 atoms, 4×4×4 k-mesh, 448-point k-mesh for the density of states, spin-polarised): 5.7 to 6.7 min each on 16 vCPUs (AMD EPYC).", "Of these, the runs added for the analysis of the shells (methods run: r²SCAN) used 1.8 vCPU-hours.", "Of these, the runs added for the analysis of the Fermi level (methods run: r²SCAN) used 91 vCPU-minutes.", "A calculation may also rest on runs that weren't added for it."]}}